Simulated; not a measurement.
{"series": "The wires of OsAl (CsCl type) along [100]", "what_changes": "the diameter, and with it the cross-section's shape and any surplus element", "about": "These values are gathered from the members' own records, and the series may have further members that aren't given here. A pair of members is compared in the methods that have both. The methods disagree on it if two put it in opposite orders, each by more than any stated margin, and it's otherwise too close to tell if one is within that margin. Signs are counted likewise. A percentage is null where the mean size is within the margin. Agreement between methods doesn't show that they're right.", "quantities": [{"quantity": "the ballistic conductance per area along [100], in 1/(fΩ m²)", "methods_and_checks": [{"for": ["0.48 nm, of Al2Os2", "0.83 nm, of Al6Os6", "0.96 nm, of Al8Os8", "1.17 nm, of Al12Os12"], "about": "Plane-wave DFT in VASP, for perfect, free-standing cuts through the crystal, relaxed in r²SCAN in their shortest repeat, and scaled to each other method's lattice. PBEsol+SOC has spin–orbit coupling. Sizes are nominal. The ballistic conductance counts the open channels at 300 K, and isn't a resistivity. It hasn't been checked against measurements."}, {"for": ["0.59 nm, of Al3Os3", "1.47 nm, of Al19Os19"], "about": "Plane-wave DFT in VASP, for perfect, free-standing cuts through the crystal, relaxed in r²SCAN in their shortest repeat, and scaled to each other method's lattice. Sizes are nominal. The ballistic conductance counts the open channels at 300 K, and isn't a resistivity. It hasn't been checked against measurements."}], "members": [{"member": "0.48 nm, of Al2Os2", "note": "In r²SCAN a start from larger moments didn't settle or gave no result.", "r²SCAN": 1.73, "PBEsol": 1.82, "RPBE": 1.72, "PBEsol+SOC": 1.87}, {"member": "0.59 nm, of Al3Os3", "note": "It has moments in r²SCAN, unlike the bulk in these runs. r²SCAN tends to overestimate a metal's moments, so they may be too large or spurious. Its moments gain only 7 meV, on few k-points, and weren't checked on denser ones, which removed some such gains in other wires.", "r²SCAN": 1.04, "PBEsol": 1.44, "RPBE": 1.32}, {"member": "0.83 nm, of Al6Os6", "note": "It has moments in r²SCAN, unlike the bulk in these runs. r²SCAN tends to overestimate a metal's moments, so they may be too large or spurious. The methods differ by over half on the largest moment, which is part of their spread. Its moments gain only 7 meV, on few k-points, and weren't checked on denser ones, which removed some such gains in other wires.", "r²SCAN": 1.14, "PBEsol": 1.26, "RPBE": 1.23, "PBEsol+SOC": 0.988}, {"member": "0.96 nm, of Al8Os8", "note": "An atom moved by 0.6 Å from the ideal cut, so this has partly rebuilt itself, and may no longer have the named faces or the crystal's packing.", "r²SCAN": 1.18, "PBEsol": 1.21, "RPBE": 1.17, "PBEsol+SOC": 0.944}, {"member": "1.17 nm, of Al12Os12", "note": "It has moments in r²SCAN, unlike the bulk in these runs. r²SCAN tends to overestimate a metal's moments, so they may be too large or spurious. The methods differ by over half on the largest moment, which is part of their spread. PBEsol's state has some spin, which PBEsol+SOC leaves out, so their difference needn't have the size, or even the sign, of spin–orbit coupling's own effect.", "r²SCAN": 0.864, "PBEsol": 0.868, "RPBE": 0.868, "PBEsol+SOC": 0.707}, {"member": "1.47 nm, of Al19Os19", "note": "It has moments in r²SCAN, unlike the bulk in these runs. r²SCAN tends to overestimate a metal's moments, so they may be too large or spurious. The methods differ by over half on the largest moment, which is part of their spread.", "r²SCAN": 0.813, "PBEsol": 0.827, "RPBE": 0.795}], "agreement": {"margin": 0.04, "all methods": {"on_each_member's_sign": {"agree": 6, "disagree": 0}, "on_each_pair's_order": {"agree": 12, "disagree": 2, "too_close_to_tell": 1}}, "PBEsol against r²SCAN": {"on_each_member's_sign": {"agree": 6, "disagree": 0}, "on_each_pair's_order": {"agree": 12, "disagree": 2, "too_close_to_tell": 1}, "mean_difference": 0.11, "mean_absolute_difference_as_percent_of_the_mean_size": 9.7, "mean_absolute_difference_in_changes_between_members_as_percent_of_their_mean_size": 41.9}, "RPBE against r²SCAN": {"on_each_member's_sign": {"agree": 6, "disagree": 0}, "on_each_pair's_order": {"agree": 12, "disagree": 2, "too_close_to_tell": 1}, "mean_difference": 0.056, "mean_absolute_difference_as_percent_of_the_mean_size": 6.1, "mean_absolute_difference_in_changes_between_members_as_percent_of_their_mean_size": 32.0}, "PBEsol+SOC against r²SCAN": {"on_each_member's_sign": {"agree": 4, "disagree": 0}, "on_each_pair's_order": {"agree": 5, "disagree": 0, "too_close_to_tell": 1}, "mean_difference": -0.101, "mean_absolute_difference_as_percent_of_the_mean_size": 13.9, "mean_absolute_difference_in_changes_between_members_as_percent_of_their_mean_size": 42.9}}}, {"quantity": "the excess energy over the bulk and any surplus element, for the nominal surface, in J/m²", "methods_and_checks": [{"for": ["0.48 nm, of Al2Os2", "0.83 nm, of Al6Os6", "0.96 nm, of Al8Os8", "1.17 nm, of Al12Os12"], "about": "Plane-wave DFT in VASP, for perfect, free-standing cuts through the crystal, relaxed in r²SCAN in their shortest repeat, and scaled to each other method's lattice. PBEsol+SOC has spin–orbit coupling. Sizes are nominal. The ballistic conductance counts the open channels at 300 K, and isn't a resistivity. It hasn't been checked against measurements."}, {"for": ["0.59 nm, of Al3Os3", "1.47 nm, of Al19Os19"], "about": "Plane-wave DFT in VASP, for perfect, free-standing cuts through the crystal, relaxed in r²SCAN in their shortest repeat, and scaled to each other method's lattice. Sizes are nominal. The ballistic conductance counts the open channels at 300 K, and isn't a resistivity. It hasn't been checked against measurements."}], "members": [{"member": "0.48 nm, of Al2Os2", "note": "In r²SCAN a start from larger moments didn't settle or gave no result.", "r²SCAN": 3.07, "PBEsol": 3.16, "RPBE": 2.61}, {"member": "0.59 nm, of Al3Os3", "note": "It has moments in r²SCAN, unlike the bulk in these runs. r²SCAN tends to overestimate a metal's moments, so they may be too large or spurious. Its moments gain only 7 meV, on few k-points, and weren't checked on denser ones, which removed some such gains in other wires.", "r²SCAN": 3.04, "PBEsol": 3.09, "RPBE": 2.57}, {"member": "0.83 nm, of Al6Os6", "note": "It has moments in r²SCAN, unlike the bulk in these runs. r²SCAN tends to overestimate a metal's moments, so they may be too large or spurious. The methods differ by over half on the largest moment, which is part of their spread. Its moments gain only 7 meV, on few k-points, and weren't checked on denser ones, which removed some such gains in other wires.", "r²SCAN": 2.93, "PBEsol": 2.97, "RPBE": 2.46}, {"member": "0.96 nm, of Al8Os8", "note": "An atom moved by 0.6 Å from the ideal cut, so this has partly rebuilt itself, and may no longer have the named faces or the crystal's packing.", "r²SCAN": 2.9, "PBEsol": 2.93, "RPBE": 2.44}, {"member": "1.17 nm, of Al12Os12", "note": "It has moments in r²SCAN, unlike the bulk in these runs. r²SCAN tends to overestimate a metal's moments, so they may be too large or spurious. The methods differ by over half on the largest moment, which is part of their spread. PBEsol's state has some spin, which PBEsol+SOC leaves out, so their difference needn't have the size, or even the sign, of spin–orbit coupling's own effect.", "r²SCAN": 2.9, "PBEsol": 2.98, "RPBE": 2.48}, {"member": "1.47 nm, of Al19Os19", "note": "It has moments in r²SCAN, unlike the bulk in these runs. r²SCAN tends to overestimate a metal's moments, so they may be too large or spurious. The methods differ by over half on the largest moment, which is part of their spread.", "r²SCAN": 2.87, "PBEsol": 2.96, "RPBE": 2.46}], "agreement": {"margin": 0.03, "all methods": {"on_each_member's_sign": {"agree": 6, "disagree": 0}, "on_each_pair's_order": {"agree": 8, "disagree": 0, "too_close_to_tell": 7}}, "PBEsol against r²SCAN": {"on_each_member's_sign": {"agree": 6, "disagree": 0}, "on_each_pair's_order": {"agree": 8, "disagree": 0, "too_close_to_tell": 7}, "mean_difference": 0.0633, "mean_absolute_difference_as_percent_of_the_mean_size": 2.1, "mean_absolute_difference_in_changes_between_members_as_percent_of_their_mean_size": 33.1}, "RPBE against r²SCAN": {"on_each_member's_sign": {"agree": 6, "disagree": 0}, "on_each_pair's_order": {"agree": 8, "disagree": 0, "too_close_to_tell": 7}, "mean_difference": -0.448, "mean_absolute_difference_as_percent_of_the_mean_size": 15.2, "mean_absolute_difference_in_changes_between_members_as_percent_of_their_mean_size": 31.0}}}]}